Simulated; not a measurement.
{"formula": "FrHgI3", "space_group": "C2/m", "property": "orbital make-up of the electronic states", "method": {"name": "r²SCAN+rVV10, with Löwdin's projections of the states", "program": "our DFT code", "known_error": "In our tests on 61 crystals, our DFT code and VASP agreed within 0.05 eV on a centre and 1 point on a share nine times in ten, but another choice of orbitals often changes a share by 10 to 60% of itself, and typically moves a centre by 0.1 eV, or by 0.3 for an early metal's d and 0.7 for a metal's p."}, "notes": ["Our DFT code projects the states on free atoms' orbitals, made orthogonal by Löwdin's method, and our own script averages over energy, so counts and shares are approximate.", "A shell's centre is the mean energy of the middle 80% of its filled states, over all its element's atoms, and its marks are the means around their 10% and 90% points. Its count includes its share of the bonds, so a formally empty shell has one too.", "Energies are from the valence-band top, and states are counted down to −17 eV. A shell may have gaps between its marks, so its centre is a mean and needn't be a level. Weight in a distant band can pull a mark far out, and the centre too.", "The shares of the highest filled and the lowest empty state are means over any states that are degenerate with them. Those within 0.3 eV can differ, since a flatter band nearby can outweigh that state.", "These states are calculated without spin–orbit coupling, which would split Hg 5d and I 5p.", "The remaining notes are on the crystal's structure and ground state.", "Nearly all the compounds of Fr from which the hull is built are copies of like elements' compounds, so a missing competing phase is likelier than usual.", "The gap of a halide in r²SCAN+rVV10 is typically 25 to 35% too narrow, by our tests.", "With spin–orbit coupling a gap in r²SCAN+rVV10 is usually too narrow, so it needn't be nearer the real one than the gap without."], "caution": "Some of these results are doubtful; see the notes after them.", "values": {"filled_shells": {"Hg 5d": {"electrons_per_atom": 10.0, "centre_eV": -6.17, "lower_mark_eV": -6.4, "upper_mark_eV": -5.5}, "I 5p": {"electrons_per_atom": 5.5, "centre_eV": -1.29, "lower_mark_eV": -3.4, "upper_mark_eV": -0.4}}, "shares_within_0.3_eV_of_the_valence_band_top_percent": {"I 5p": 96, "Hg 5d": 3, "the rest": 1}, "shares_within_0.3_eV_of_the_conduction_band_bottom_percent": {"I 5p": 42, "the rest": 58}, "shares_of_the_highest_filled_state_percent": {"I 5p": 96, "Hg 5d": 3, "the rest": 1}, "shares_of_the_lowest_empty_state_percent": {"I 5p": 33, "the rest": 67}}, "structure": {"cell": {"a": 13.074, "b": 11.399, "c": 6.142, "beta": 89.26}, "sites": [["Fr", "4i", 0.1842, 0, 0.766], ["Hg", "4g", 0, 0.3277, 0], ["I", "4i", 0.3873, 0, 0.2538], ["I", "8j", 0.1319, 0.2088, 0.2665]], "relaxed_in": "r²SCAN+rVV10", "starting_structure": "a guess, made by putting other elements into another crystal's structure, with its cell estimated from like compounds, by learned potentials and a fit to DFT's volumes"}, "ground_state": {"method": "r²SCAN+rVV10", "program": "our DFT code", "energy_above_hull_meV_per_atom": 7, "magnetic_order": "none"}, "notes_on_the_results": {"notes": ["The rest of the states lies in shells that aren't named, such as most elements' outer s, or in no orbital, as between the atoms. At the conduction-band bottom it is so large that the named shells are a poor description. Most metals' empty p shells aren't projected on, so their neighbours' counts and shares take in part of that weight."]}, "run_times": {"this_property": ["Our DFT code, r²SCAN+rVV10 single point with density of states (10 atoms, 36 k-points, 441-point k-mesh for the density of states): 54 s on 16 vCPUs (Intel Xeon)."]}}